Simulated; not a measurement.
{"reaction": "Al(CH3CH(CH3)O)(CH3)2 + HCl → Al(CH3)2Cl + CH3CH(CH3)OH", "what": "Protolysis in the gas: the Cl of HCl takes the place of CH3CH(CH3)O on Al, and that leaves with its H.", "abbreviations": {"CH3CH(CH3)O": "isopropoxide"}, "about": "One reaction of two uncharged molecules in the gas. The first is a precursor for atomic layer or chemical vapour deposition, a fragment of one or the product of its earlier exchanges, and the other a co-reactant, etchant, by-product or radical that it may meet. Such reactions run where doses overlap, and are only analogues of those on a surface. The reaction was listed by rule, so the same pair may react faster in another way, and its molecules may never have been made. Each is taken as a monomer, though some, such as BH3 and many of Al's, dimerise. Formulas show which atoms are joined, and no multiple bonds.", "method": {"program": "PySCF 2.15.1, in Gaussian basis sets with density fitting. Elements beyond Kr have scalar-relativistic core potentials, and lighter ones no relativity.", "search": "The learned potential OrbMol-v2 searched each molecule's shapes, conformers and spins. It sought the path from random guesses with the bonds half made, and by drawing the free molecules together, and followed each saddle down on both sides. Isomers of one complex are taken to interconvert freely.", "structures": "The lowest few forms of each molecule and the lowest path's saddles were relaxed in ωB97X-D3(BJ), in def2-TZVP with def2-SVP on C and H. So were that path's intermediates, and the reactants' complex and the deepest one where the potential binds them by over 34 kJ/mol, in one whole spin. That functional also gave the harmonic vibrations (by finite differences), the dipoles, the Mayer bond orders and the Hirshfeld charges, whose free atoms are spherical, spin-restricted Hartree–Fock ones.", "energies": "Single points on those structures in def2-TZVPD, with no counterpoise correction. ωB97M-V is the main method, and each molecule has the spin that is lowest in it. Open shells are unrestricted, and so is a singlet saddle, pair's complex or molecule with a partly filled d shell, where ωB97X-D3(BJ) finds that lower. Those states were tested for stability only in that functional, from which the others start. The d⁰ molecules of Cr, Ru and Os were tested too, unless a doubt says otherwise, but are taken as open shells only where all four functionals prefer that by 8 kJ/mol or more, since exact exchange favours it. Other singlet molecules are restricted and untested. r²SCAN has no exact exchange, and usually puts barriers too low. Spin–orbit coupling is left out, but for the levels of free O, OH and halogen atoms, which are from separate first-order PBE0 runs in our DFT code.", "CCSD(T)": "On restricted Hartree–Fock orbitals with a frozen core, in def2-TZVPP, plus MP2's change on going to def2-QZVPP. It isn't extrapolated to a complete basis. Transition metals' outer s and p shells, and the d shells of Ga to Br and In to I, are correlated in these valence bases with no counterpoise correction, which overbinds their saddles and complexes (by up to 26 kJ/mol, or 39%, in a few tests in MP2).", "thermal_terms": "Ideal gases at 1 bar, of rigid rotors with unscaled harmonic vibrations, each in one conformer. The entropy of modes under about 100 cm⁻¹ is damped by Grimme's formula. All the methods share these terms.", "rates": "Transition-state theory from the free reactants over each saddle, with Eckart's tunnelling. That is in series with their meeting, as hard spheres 5 Å across, and with the products' parting, by detailed balance with such a meeting (or for a single product, with its falling apart at kT/h). They're forward rates, in the limit of high pressure, with any complex in a steady state. An error of 10 kJ/mol changes one eightfold at 300 °C. The shared entropies' error can be tenfold too, and isn't in the spread."}, "known_errors": ["Against measurements on small molecules, ωB97M-V missed three of our five marks. Its reaction enthalpies are off by 7 kJ/mol on average (8%) in 27 cases with no transition metal, which passed, and by 20 (24%) in 14 with one, which missed. Its 16 rates of abstraction are off threefold on average, which passed. Its 12 other rates are off twentyfold, and their changes between like cases by 106%, which missed. The worst are its only two of transition metals: Ti(NMe2)4 with NH3 is ten million times too slow, for no known reason, and Fe(CO)4 with H2, which changes spin, 20,000 times too fast. Its 20 activation energies are off by 7 kJ/mol (42%), which missed. In that order CCSD(T), which lacks that Ti case, is off by 6%, 16%, elevenfold, eightfold and 21%. Four more cases have no calculated rate. Nearly all the rates are of silanes and germanes, and none is of Mo, W, Ru, Rh or Ir, nor of an exchange between centres, a silylation, an addition to an oxo or a transfer of O.", "In 47 random cases with a rate, most of them small, a separate search from other random starts gave one over ten times higher in 1 (2%), by 300,000 times, and over ten times lower in 2.", "DFT refines only the potential's lowest saddle for a stage, unless that fails. "], "molecules": {"Al(CH3CH(CH3)O)(CH3)2": {"spin": "singlet", "reacting_bonds": ["Al–O 1.70 Å, order 1.14"], "charges_e": ["Al +0.61"], "dipole_D": 0.99, "symmetry_number": 1}, "HCl": {"spin": "singlet", "reacting_bonds": ["H–Cl 1.28 Å, order 0.99"], "dipole_D": 1.26, "symmetry_number": 1}, "Al(CH3)2Cl": {"spin": "singlet", "reacting_bonds": ["Al–Cl 2.11 Å, order 1.14"], "charges_e": ["Al +0.58"], "dipole_D": 2.18, "symmetry_number": 2}, "CH3CH(CH3)OH": {"spin": "singlet", "reacting_bonds": ["H–O 0.96 Å, order 0.98"], "dipole_D": 1.7, "symmetry_number": 1}}, "reaction_enthalpy_at_298_K_kJ_mol": {"ωB97M-V": -26.9, "PW6B95-D3(BJ)": -29.0, "PBE0-D3(BJ)": -32.4, "r²SCAN-D4": -27.9, "CCSD(T)": -25.1, "range": "7.3 kJ/mol, 26% of their mean size", "signs": "agree"}, "of_which_zero_point_kJ_mol": 11.0, "reaction_entropy_at_298_K_J_mol_K": 20.0, "ωB97M-V_reaction_free_energy_at_1_bar_kJ_mol": {"100 °C": -35.1, "200 °C": -38.0, "300 °C": -41.0, "400 °C": -44.0}, "paths": [{"whole_spin": "singlet", "tries": 80, "path": "The lowest found. A lower one may exist.", "stages": [{"no_barrier": "On the potential the free reactants can fall together into the products' complex with no barrier. ωB97X-D3(BJ) single points at 22 places on that approach, from +3 to -154 kJ/mol over those molecules in their lowest spins, show none over 4 kJ/mol, though one between two of them wouldn't show, and that functional and basis tend to bind more than ωB97M-V does."}], "lowest_complexes_found": [{"what": "the products' complex", "enthalpy_over_the_free_reactants_at_298_K_kJ_mol": {"ωB97M-V": -131.1, "PW6B95-D3(BJ)": -130.2, "PBE0-D3(BJ)": -133.7, "r²SCAN-D4": -132.5, "range": "3.5 kJ/mol, 3% of their mean size", "signs": "agree"}, "entropy_at_298_K_J_mol_K": -154.5, "parting": ["Al–O 1.96 Å, order 0.48", "H–Cl 3.54 Å, order 0.00"], "forming": ["Al–Cl 2.17 Å, order 1.01", "H–O 0.97 Å, order 0.93"], "charge_on_the_first_reactants_atoms_e": 0.08}, {"what": "the reactants' complex", "enthalpy_over_the_free_reactants_at_298_K_kJ_mol": {"ωB97M-V": -32.0, "PW6B95-D3(BJ)": -31.0, "PBE0-D3(BJ)": -37.5, "r²SCAN-D4": -37.2, "range": "6.5 kJ/mol, 19% of their mean size", "signs": "agree"}, "entropy_at_298_K_J_mol_K": -143.3, "parting": ["Al–O 1.72 Å, order 1.01", "H–Cl 1.32 Å, order 0.89"], "forming": ["Al–Cl 4.10 Å, order 0.02", "H–O 1.68 Å, order 0.08"], "charge_on_the_first_reactants_atoms_e": 0.11}]}], "rates": {"no_saddle": "The methods enter only by the reaction's free energy, so their agreement says nothing of the rate's error.", "°C": [100, 200, 300, 400], "log10_rate_constant_cm3_per_molecule_and_s": {"hard spheres": [-9.4, -9.3, -9.3, -9.2]}, "ωB97M-V_log10_chance_per_collision": [0.0, 0.0, 0.0, 0.0], "ωB97M-V_limited_at_300_°C_by": "the reactants' meeting, so this is only a ceiling, and the need to line up can make the real rate far lower"}, "run_times": ["search over shapes, conformers and spins, with the learned potential OrbMol-v2, 4 runs (2 to 20 atoms): 10 to 70 s each on 4 vCPUs (AMD EPYC).", "ωB97X-D3(BJ) relaxations and vibrations, and single points in four functionals, in PySCF (20 atoms): 726 s on 8 vCPUs (AMD EPYC).", "ωB97X-D3(BJ) relaxations and vibrations, and single points in four functionals, in PySCF, 3 runs (2 to 12 atoms): 8 to 201 s each on 4 vCPUs (AMD EPYC).", "search for a reaction's path, with the learned potential OrbMol-v2 (22 atoms): 519 s on 16 vCPUs (Intel Xeon).", "ωB97X-D3(BJ) single points along a path, in PySCF (22 atoms): 461 s on 8 vCPUs (Intel Xeon).", "ωB97X-D3(BJ) relaxation of a complex, its vibrations, and single points in four functionals, in PySCF, 2 runs (22 atoms): 1,261 to 1,595 s each on 8 vCPUs (AMD EPYC, Intel Xeon).", "CCSD(T) in a triple-zeta basis, and MP2 in that and a quadruple-zeta one, in PySCF (20 atoms): 2,099 s on 16 vCPUs (Intel Xeon).", "CCSD(T) in a triple-zeta basis, and MP2 in that and a quadruple-zeta one, in PySCF (2 atoms): 4 s on 4 vCPUs (AMD EPYC).", "CCSD(T) in a triple-zeta basis, and MP2 in that and a quadruple-zeta one, in PySCF, 2 runs (10 to 12 atoms): 167 to 253 s each on 8 vCPUs (AMD EPYC, Intel Xeon)."]}